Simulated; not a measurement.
{"film": "amorphous Sn–Zn oxide (Sn:Zn = 1:1)", "defect": "one H in an oxygen vacancy", "series": "Single H atoms in oxygen vacancies in amorphous Sn–Zn oxide (Sn:Zn = 1:1), from site to site", "method": "Plane-wave PAW DFT in our DFT code, at the one k-point (¼, ¼, ¼) and at the film's own fixed lattice. r²SCAN found the structures, with the middle of a smooth cutoff at 330 eV in the searches and then at 540 eV. HSE06, DD-PBE0 and HISS are single points at those structures, at 510 eV. DD-PBE0 has 1/ε∞ = 0.263 of exact exchange, by the film's calculated ε∞, and HISS is a double range-separated hybrid. An even number of electrons was relaxed without spin, and then tested for a lower magnetic state in r²SCAN, but in the hybrids only at saddles with a narrow gap. \"HSE06, relaxed\" is no single point, but has each structure converged again in HSE06. At each charge DFT relaxed starting structures about the site, and for a full shell that stayed there a learned potential proposed more. The lowest form at the site was taken, which needn't be the lowest in the cell. Where hops were searched, it then settled, step by step, into any lower minimum that it reaches with its electrons kept, either over less than 0.2 eV or, if that minimum is no hop away, by a way no higher than its lowest hop. Values are for the settled form unless they say otherwise. Only forms with the H on metal were searched, and a hydroxyl beside trapped electrons may lie lower, as one did by 1.1 eV in r²SCAN in a cell of amorphous SnO₂. Further electrons count as the defect's if a metal within 4.2 Å of the H has a good share of them, so their trap may be a new bond beside it. Some starts at −1 moved metals, an O or the H by 1 to 3 Å to make room for one, and how fast such a form arises is unknown. The learned potential followed up only the first round of those starts, and only where that gave a new or lower form. A hop moves an O or H by over 1.5 Å to another site, or changes what an H is bonded to. It keeps any trapped electrons at every minimum and saddle on its way, and in r²SCAN has a barrier back of at least 0.15 eV. Its barrier is r²SCAN's highest saddle over the start, with no zero-point energy or correction for images. Where it has several, those within 0.1 eV of that one were tested too, and some lower ones, as where its prefactor is large. Its rate adds the waiting time over any of them that lengthens the wait by a quarter or more in some method. An untested one may still be the slowest. A rate is along that one way, and counts no time in any minimum but the start. A hop's end may fall further. A single hop may be undone, so these aren't the activation energies of diffusion. Climbing-image nudged elastic bands (NEBs) ran towards the likeliest neighbouring minima. A saddle was sought at each hump, and any that converged was relaxed down both sides, until saddles, or NEBs with no hump, joined the two ends, or a few rounds had run. The lowest hops found are given, with each sort of end in turn. Rates are from harmonic transition-state theory with quantum modes and no thermal expansion, times Skodje and Truhlar's tunnelling factor for a parabolic barrier. A prefactor is one saddle's rate divided by exp(−barrier/kT), so it includes the zero-point energy, which the barrier leaves out. Every method's rate has r²SCAN's prefactor, in which any other mode within 15 cm⁻¹ of zero counts as 15. The modes are the whole cell's, at the lower cutoff. Structures and charges are r²SCAN's. A metal counts as bonded to O and to H within 2.6 and 2.35 Å for Sn and 2.5 and 2.25 Å for Zn. A bond to O is broken or made if it passes that by 0.15 Å on both sides. Coordinates are in Å from the O, the vacant site, the H or the middle of two H.", "film's_making": "The film is modelled by 6 cubic and periodic cells of 155 atoms, with no surface and no hydrogen of their own. They're fully oxidised (Sn at +4, Zn at +2), so no cation dopes them, and they have no carriers. A learned potential cooled each from a melt, at 30 K/ps from 1,900 to 700 K, at no pressure. Its cations began mixed at random, and cells so small can't show whether they would separate. r²SCAN relaxed the cells to zero pressure, though a cube keeps a shear stress, mostly of 1 to 2 GPa, and aged them: it put a vacancy (neutral, and +2) or a proton at each O, or a hydride beside each metal atom, relaxed, undid that and relaxed again, and kept forms that were over 0.04 eV lower with no O–O or metal–metal bond. A wider search can still find lower ones. A sputtered or ALD film isn't made so, and its structure may differ.", "known_errors": "A random sample of defects was repeated, across some tens of amorphous oxides of In or Sn with various other cations. At the same structures, 55 r²SCAN barriers differed in VASP by 0.04 eV (root mean square; 5% of their mean). Against the RPA at the same structures, 227 barriers differed by 14% of their mean in r²SCAN, 8% in HSE06, 7% in DD-PBE0 and 18% in HISS (root mean squares). On average r²SCAN's were 7% lower, and HISS's 7% higher. The following tests are of the same methods in amorphous In–Ga–Zn oxides, and not in this film. At 34 sites r²SCAN's search was repeated with twice the effort and another seed. Of their 50 lowest barriers, 37 stayed within 0.05 eV. The rest moved by a median of 24%, and three several-fold, mostly as the defect began in another form. At the full cutoff and with opposite finite differences, 12 hops' r²SCAN prefactors moved by 0.08 of a decade (root mean square; 20%), but the harmonic approximation itself wasn't tested. Converged again in cells eight times as large, in r²SCAN at the lower cutoff, 61 barriers moved by 0.10 eV (root mean square; 12% of their mean), and most where the defect rearranges the film widely. Nine more had saddles whose filled level lay over r²SCAN's conduction edge or within 0.3 eV of it, and at least four of those ionised. Even with their electrons kept at the defect, the nine fell by 25% on average (17% in HSE06 at those structures), and two by over 75%.", "lab_check": "Nothing that this method gives for defects in this film has been checked against measurements. Against six measured amorphous oxides with Sn or Mg, HSE06's gaps were on average 31% too narrow, and HISS's and DD-PBE0's 12 and 15% off (root mean squares). What follows is of the same method in oxides of In, Ga and Zn alone. We found no measured barrier or rate that is known to be this defect's, so these values are unchecked. Models of films' anneals and transistors' drift that were built on like calculations have missed their tests against measurements.", "cell": {"atoms": "Sn31 Zn31 O93", "side_Å": 12.39, "film's_density_g/cm³": 6.2}, "site": "cell 6, site 91 (Sn3), an O that was chosen at random, apart from its cell's others", "charges": [{"charge": "+1", "start": {"vacant_O_site_in_the_perfect_film": {"its_metals_(and_how_many_O_each_has)": "Sn at 2.04 Å (6 O), Sn at 2.07 Å (6 O), Sn at 2.23 Å (6 O)", "Bader_charge_e": -1.29, "electron's_potential_energy_over_the_mean_at_O_eV": -0.25}, "hydrogen_is": "H on metal", "hydrogen": [{"nearest_O_Å": 2.278, "its_metals": "Sn at 1.88 Å (5 O), Sn at 1.90 Å (5 O)", "Bader_charge_e": -0.42}]}, "search": "76 relaxations at neighbouring places, 36 NEBs and 46 saddles", "ionising": "It can give electrons to the conduction band, as it becomes a hydroxyl. In r²SCAN the lowest such way found has its top 0.84 eV over the start. That is only an upper bound, and has no rate, since the band lies well over its true edge at this k-point.", "hops": [{"hop": "H moves among the metals", "saddles_on_the_way": 4, "at_the_highest": "a rearrangement on the way", "H_moves_Å": [2.89], "film's_change": {"furthest_move": "O by 1.71 Å", "move_over_0.5_Å": "7 O and 2 Zn", "bonds_broken": "4 Sn–O and 5 Zn–O", "bonds_made": "4 Sn–O and 2 Zn–O"}, "saddle": {"its_unstable_mode_moves_most": "O", "hydrogen": [{"nearest_O_Å": 2.363, "its_metals": "Sn at 1.74 Å (5 O)", "Bader_charge_e": -0.35}], "moving_O's_metals": "Sn at 2.14 Å (6 O), Sn at 2.26 Å (5 O), Sn at 2.34 Å (6 O), Sn at 2.58 Å (6 O)", "atoms_within_3.5_Å_of_the_moving_O_xyz": "O 0.00 0.00 0.00; Sn -0.66 -1.92 -0.69; Sn 1.25 1.84 -0.40; Sn 1.62 -1.33 1.06; H 1.05 1.65 1.32; Sn -1.69 1.65 1.05; O 1.40 -2.13 -0.87; O -0.24 -2.46 1.29; O 0.51 1.70 -2.30; O -1.77 0.08 2.41; O -2.67 1.25 -0.69; O -2.59 -1.50 -0.49; O -0.79 2.94 -0.48; Zn 0.05 -0.09 -3.12; O 0.96 -0.80 2.94; O 3.04 0.06 1.44", "imaginary_wavenumber_cm⁻¹": 102}, "end": {"hydrogen_is": "H on metal", "hydrogen": [{"nearest_O_Å": 2.326, "its_metals": "Sn at 1.74 Å (5 O)", "Bader_charge_e": -0.42}]}, "end_over_the_start_eV": {"r²SCAN": -0.14, "HSE06": -0.28, "DD-PBE0": -0.29, "HISS": -0.4, "HSE06, relaxed": -0.27}, "barrier_eV": {"r²SCAN": 0.49, "HSE06": 0.49, "DD-PBE0": 0.48, "HISS": 0.56, "HSE06, relaxed": 0.49}, "barrier's_range_across_methods": {"eV": 0.07, "percent_of_their_mean": 15}, "zero-point_change_eV": 0.0, "other_saddles_that_slow_it": [{"over_r²SCAN's_highest_eV": {"r²SCAN": -0.05, "HSE06": -0.13, "DD-PBE0": -0.14, "HISS": -0.23}, "imaginary_wavenumber_cm⁻¹": 77, "zero-point_change_eV": 0.05, "prefactor_THz": {"100 °C": 0.42, "250 °C": 0.59, "400 °C": 0.69}}], "rates": {"100 °C": {"prefactor_THz": 10.0, "log10_of_the_rate_per_second": {"r²SCAN": 5.6, "HSE06": 6.3, "DD-PBE0": 6.3, "HISS": 5.5, "HSE06, relaxed": 6.3}, "range_in_decades": 0.9, "H's_rate_over_D's": 0.9}, "250 °C": {"prefactor_THz": 11.0, "log10_of_the_rate_per_second": {"r²SCAN": 7.4, "HSE06": 8.0, "DD-PBE0": 8.1, "HISS": 7.6, "HSE06, relaxed": 8.0}, "range_in_decades": 0.7, "H's_rate_over_D's": 0.9}, "400 °C": {"prefactor_THz": 12.0, "log10_of_the_rate_per_second": {"r²SCAN": 8.5, "HSE06": 9.0, "DD-PBE0": 9.0, "HISS": 8.8, "HSE06, relaxed": 9.0}, "range_in_decades": 0.6, "H's_rate_over_D's": 1.0}}, "notes": ["Its rates, and H's over D's (in r²SCAN), count the other saddle given too, while the barrier and the prefactor beside them are those of r²SCAN's highest alone. A height over it is from single points at both saddles, as the search left them, with spin tested only at a narrow gap. Relaxed HSE06 takes HSE06's."]}, {"hop": "from H on metal to a hydroxyl", "saddles_on_the_way": 1, "H_moves_Å": [2.35], "film's_change": {"furthest_move": "O by 0.72 Å", "move_over_0.5_Å": "1 O and 2 Zn", "bonds_broken": "1 Sn–O and 2 Zn–O", "bonds_made": "2 Zn–O"}, "saddle": {"its_unstable_mode_moves_most": "H", "hydrogen": [{"nearest_O_Å": 1.328, "next_O_Å": 2.61, "between_those_O_Å": 3.53, "nearest_O's_metals": "Sn at 2.13 Å (6 O), Sn at 2.14 Å (5 O), Sn at 2.23 Å (6 O)", "its_metals": "Sn at 1.84 Å (5 O)", "Bader_charge_e": 0.08}], "atoms_within_3.5_Å_of_the_moving_H_xyz": "H 0.00 0.00 0.00; O 0.80 -0.84 -0.65; Sn -1.31 1.20 0.52; Sn 2.12 0.81 -1.01; O -1.41 -0.66 2.10; O -2.35 0.64 -1.31; O -0.83 2.62 -1.03; Sn 2.02 -2.08 0.57; Sn -0.25 -2.71 -1.25; O 0.93 1.17 -2.59; O -0.28 2.63 1.59; O 0.13 -3.07 0.80; O 1.42 -1.49 2.42; O -2.12 -2.14 -1.02; O 3.25 -0.42 0.34; Sn -1.26 1.64 -2.76", "imaginary_wavenumber_cm⁻¹": 926}, "end": {"hydrogen_is": "a hydroxyl", "hydrogen": [{"nearest_O_Å": 0.991, "next_O_Å": 1.71, "between_those_O_Å": 2.7, "nearest_O's_metals": "Sn at 2.03 Å (6 O), Zn at 2.09 Å (5 O), Sn at 2.49 Å (5 O)", "Bader_charge_e": 0.6}], "trapped_electrons": {"of_the_highest_filled_level": "Sn with 5 O has 22% (and gains 0.73 e), Sn with 5 O has 10% (and gains 0.33 e)", "closest_of_those_metals": "Sn–Sn at 3.24 Å, against 3.40 in the perfect film"}}, "end_over_the_start_eV": {"r²SCAN": 0.16, "HSE06": 0.05, "DD-PBE0": 0.07, "HISS": 0.21}, "barrier_eV": {"r²SCAN": 0.67, "HSE06": 0.62, "DD-PBE0": 0.64, "HISS": 0.74, "HSE06, relaxed": 0.61}, "barrier's_range_across_methods": {"eV": 0.13, "percent_of_their_mean": 20}, "zero-point_change_eV": -0.06, "rates": {"100 °C": {"prefactor_THz": 150.0, "log10_of_the_rate_per_second": {"r²SCAN": 5.2, "HSE06": 5.8, "DD-PBE0": 5.6, "HISS": 4.2, "HSE06, relaxed": 6.0}, "range_in_decades": 1.7, "H's_rate_over_D's": 2.6}, "250 °C": {"prefactor_THz": 80.0, "log10_of_the_rate_per_second": {"r²SCAN": 7.5, "HSE06": 7.9, "DD-PBE0": 7.8, "HISS": 6.8, "HSE06, relaxed": 8.1}, "range_in_decades": 1.2, "H's_rate_over_D's": 1.9}, "400 °C": {"prefactor_THz": 61.0, "log10_of_the_rate_per_second": {"r²SCAN": 8.8, "HSE06": 9.2, "DD-PBE0": 9.0, "HISS": 8.3, "HSE06, relaxed": 9.2}, "range_in_decades": 1.0, "H's_rate_over_D's": 1.6}}, "notes": ["At the end, relaxing in HSE06 led to another structure, with a move of 0.6 Å, so that has no value."]}, {"hop": "H moves among the metals", "saddles_on_the_way": 5, "H_moves_Å": [4.72], "film's_change": {"furthest_move": "O by 1.74 Å", "move_over_0.5_Å": "11 O, 3 Zn and 2 Sn", "bonds_broken": "5 Sn–O and 6 Zn–O", "bonds_made": "5 Sn–O and 4 Zn–O"}, "saddle": {"its_unstable_mode_moves_most": "H", "hydrogen": [{"nearest_O_Å": 2.265, "its_metals": "Zn at 1.70 Å (4 O), Sn at 1.93 Å (6 O)", "Bader_charge_e": -0.39}], "atoms_within_3.5_Å_of_the_moving_H_xyz": "H 0.00 0.00 0.00; Zn 0.38 1.29 1.04; Sn -1.67 0.29 -0.93; O -1.00 2.03 -0.11; O -0.05 -1.04 -2.04; O 0.72 -2.21 0.84; O -2.15 -1.38 0.28; O 2.37 0.79 1.31; O -1.72 0.59 2.19; Zn 2.37 -1.25 1.46; Sn 1.33 -2.53 -1.09; Sn 1.09 0.66 -2.81; O 2.80 -1.25 -0.62; O 1.90 2.02 -1.54; O -0.84 1.69 -2.70; Sn -1.20 -3.03 0.93", "imaginary_wavenumber_cm⁻¹": 80}, "end": {"hydrogen_is": "H on metal", "hydrogen": [{"nearest_O_Å": 2.499, "its_metals": "Sn at 1.82 Å (5 O), Zn at 2.03 Å (4 O)", "Bader_charge_e": -0.46}]}, "end_over_the_start_eV": {"r²SCAN": -0.54, "HSE06": -0.72, "DD-PBE0": -0.74, "HISS": -0.91, "HSE06, relaxed": -0.72}, "barrier_eV": {"r²SCAN": 0.68, "HSE06": 0.68, "DD-PBE0": 0.67, "HISS": 0.72, "HSE06, relaxed": 0.67}, "barrier's_range_across_methods": {"eV": 0.05, "percent_of_their_mean": 7}, "zero-point_change_eV": 0.01, "rates": {"100 °C": {"prefactor_THz": 14.0, "log10_of_the_rate_per_second": {"r²SCAN": 4.0, "HSE06": 4.0, "DD-PBE0": 4.0, "HISS": 3.4, "HSE06, relaxed": 4.0}, "range_in_decades": 0.6, "H's_rate_over_D's": 1.0}, "250 °C": {"prefactor_THz": 15.0, "log10_of_the_rate_per_second": {"r²SCAN": 6.6, "HSE06": 6.7, "DD-PBE0": 6.7, "HISS": 6.2, "HSE06, relaxed": 6.7}, "range_in_decades": 0.5, "H's_rate_over_D's": 1.0}, "400 °C": {"prefactor_THz": 16.0, "log10_of_the_rate_per_second": {"r²SCAN": 8.1, "HSE06": 8.1, "DD-PBE0": 8.2, "HISS": 7.8, "HSE06, relaxed": 8.2}, "range_in_decades": 0.4, "H's_rate_over_D's": 1.0}}}]}], "note_on_the_runs": "A run of rough relaxations has up to four, with the time of all and the steps of the longest.", "run_times": ["rough r²SCAN relaxations of a search, in our DFT code, 31 runs (155 atoms): 454 to 2,974 s each on 4 vCPUs (AMD EPYC, Intel Xeon).", "rough r²SCAN bands, with their saddles and descents, in our DFT code, 36 runs (155 atoms): 197 to 7,898 s each on 4 vCPUs (AMD EPYC, Intel Xeon).", "r²SCAN saddle search and single point, in our DFT code, 4 runs (155 atoms): 422 to 760 s each on 8 vCPUs (Intel Xeon).", "single points in HSE06, DD-PBE0, HISS, with the search for lower states, in our DFT code, 6 runs (155 atoms): 36 to 62 s each on one H100.", "HSE06 saddle search and single point, in our DFT code, 3 runs (155 atoms): 26 to 35 s each on one H100.", "r²SCAN relaxation and single point, in our DFT code, 3 runs (155 atoms): 205 to 464 s each on 8 vCPUs (AMD EPYC, Intel Xeon).", "HSE06 relaxation and single point, in our DFT code, 3 runs (155 atoms): 20 to 26 s each on one H100.", "the whole cell's rough r²SCAN force constants, by finite differences, in our DFT code, 5 runs (155 atoms): 144 to 196 s each on one H100.", "single points in r²SCAN, HSE06, DD-PBE0, HISS, with the search for lower states, in our DFT code, 2 runs (155 atoms): 44 to 62 s each on one H100."]}